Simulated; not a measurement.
{"formula": "ScIr6Si4", "space_group": "P-6m2", "property": "orbital make-up of the electronic states", "method": {"name": "r²SCAN, with Löwdin's projections of the states", "program": "our DFT code", "known_error": "In our tests on 61 crystals, our DFT code and VASP agreed within 0.05 eV on a centre and 1 point on a share nine times in ten, but another choice of orbitals often changes a share by 10 to 60% of itself, and typically moves a centre by 0.1 eV, or by 0.3 for an early metal's d and 0.7 for a metal's p."}, "notes": ["Our DFT code projects the states on free atoms' orbitals, made orthogonal by Löwdin's method, and our own script averages over energy, so counts and shares are approximate.", "A shell's centre is the mean energy of the middle 80% of its filled states, over all its element's atoms, and its marks are the means around their 10% and 90% points. Its count includes its share of the bonds, so a formally empty shell has one too.", "Energies are from the Fermi level, and states are counted down to −12 eV, or −17 for Sc 3d and Si 3p. A shell may have gaps between its marks, so its centre is a mean and needn't be a level. Weight in a distant band can pull a mark far out, and the centre too.", "Densities of states are of both spins, and are converged to about 5%, except beside narrow peaks and in dips. Those at the Fermi level are averaged over about 0.1 eV, so beside a steep edge they take in its tail.", "The rest of the states lies in shells that aren't named, such as most elements' outer s, or in no orbital, as between the atoms. Most metals' empty p shells aren't projected on, so their neighbours' counts and shares take in part of that weight.", "The d shell of Sc is wide enough to take in part of the neighbours' states, so its weight in the filled states and at the Fermi level can be too high.", "These states are calculated without spin–orbit coupling, which would split Ir 5d."], "structure": {"cell": {"a": 6.975, "c": 3.756}, "sites": [["Sc", "1a", 0, 0, 0], ["Ir", "3j", 0.5334, 0.4666, 0], ["Ir", "3k", 0.1956, 0.8044, 0.5], ["Si", "1c", "1/3", "2/3", 0], ["Si", "3k", 0.8058, 0.1942, 0.5]], "relaxed_in": "r²SCAN", "starting_structure": "a guess, made by putting other elements into another crystal's structure, and relaxing or resizing it with learned potentials"}, "values": {"filled_shells": {"Sc 3d": {"electrons_per_atom": 1.8, "centre_eV": -2.71, "lower_mark_eV": -6.8, "upper_mark_eV": -0.5}, "Ir 5d": {"electrons_per_atom": 8.1, "centre_eV": -3.63, "lower_mark_eV": -6.7, "upper_mark_eV": -1.3}, "Si 3p": {"electrons_per_atom": 2.8, "centre_eV": -5.1, "lower_mark_eV": -8.2, "upper_mark_eV": -1.7}}, "states_at_the_fermi_level_per_eV_per_atom": 0.27, "mean_states_per_eV_per_atom_in_ranges_from_the_fermi_level": {"−1.5 to 0 eV": 0.49, "−0.3 to 0 eV": 0.28, "0 to 0.3 eV": 0.29, "0 to 1.5 eV": 0.37}, "shares_at_the_fermi_level_percent": {"Ir 5d": 70, "Si 3p": 12, "Sc 3d": 8, "the rest": 10}, "states_at_the_fermi_level_per_eV_per_atom_of_its_element": {"Sc 3d": 0.23, "Ir 5d": 0.35, "Si 3p": 0.092}}, "ground_state": {"method": "r²SCAN", "program": "our DFT code", "energy_above_hull_meV_per_atom": 8, "magnetic_order": "none"}, "notes_on_the_results": {"notes": ["Within 1.5 eV of the Fermi level the density of states, per eV and atom and averaged over about 0.1 eV, is highest (1.05) at −1.35 eV. Within 1.5 eV of the Fermi level it is lowest (0.25) at +0.10 eV."]}, "run_times": {"this_property": ["Our DFT code, r²SCAN single point with density of states (11 atoms, 360 k-points, 2,178-point k-mesh for the density of states): 22 s on 16 vCPUs (AMD EPYC)."]}}